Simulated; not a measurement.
{"formula": "Cu6GeNbS8", "space_group": "P6_3mc", "property": "plasma frequency and Fermi velocity", "method": {"name": "r²SCAN", "program": "The DFT code and BoltzTraP2 26.3.1", "known_error": "In our tests on 28 metals, its plasma frequencies missed the measured ones by 13% in the median and were mostly too high, most of all in the magnets Fe and FeSn, at 1.7 and 2.6 times the measured."}, "notes": ["BoltzTraP2 interpolated the bands from 95 irreducible k-points. The sums over the Fermi surface are at 300 K, without spin–orbit coupling. The plasma frequency is Drude's, unscreened. All electrons are taken to have one mean free path λ, which isn't calculated. Correlations that make electrons heavier are left out."], "values": {"plasma_frequency_eV": 1.55, "rms_fermi_velocity_1e5_m_per_s": 2.0, "resistivity_times_mean_free_path_1e-16_ohm_m2": 42.1, "lowest_plasma_frequency_eV": 1.35, "highest_plasma_frequency_eV": 1.63, "resistivity_times_mean_free_path_along_best_axis_1e-16_ohm_m2": 37.3, "resistivity_times_mean_free_path_along_worst_axis_1e-16_ohm_m2": 56.5}, "structure": {"cell": {"a": 7.506, "c": 12.412}, "sites": [["Cu", "6c", 0.1598, 0.8402, 0], ["Cu", "6c", 0.4954, 0.5046, 0.2459], ["Ge", "2a", 0, 0, 0.2468], ["Nb", "2b", "1/3", "2/3", 0.8743], ["S", "2a", 0, 0, 0.4285], ["S", "2b", "1/3", "2/3", 0.6882], ["S", "6c", 0.1645, 0.8355, 0.183], ["S", "6c", 0.5008, 0.4992, 0.9356]], "relaxed_in": "r²SCAN", "starting_structure": "a guess, made by putting other elements into another crystal's structure, and relaxing or resizing it with learned potentials"}, "ground_state": {"method": "r²SCAN", "program": "dft", "energy_above_hull_meV_per_atom": 21, "magnetic_order": "none"}, "notes_on_the_results": {"notes": ["The plasma frequency is 1.63 eV in the ab plane and 1.35 along c, with a root mean square of 1.55. On their own k-mesh, these sums have 0.43 states per eV and atom at the Fermi level.", "The resistivity times λ is 37.3 × 10⁻¹⁶ Ω m² in the ab plane and 56.5 along c, with a harmonic mean of 42.1.", "The remaining notes are on the crystal's structure and ground state.", "The ground state's Fermi level lies about 0.3 eV below a gap of about 1.0 eV, with 2 holes between them for every 32 atoms."]}, "run_times": {"this_property": ["r²SCAN single point with band energies, 5 runs (32 atoms, 108 k-points): from 31 s (bands at 21 k-points) to 4.8 min (bands at 320 k-points) on 16 vCPUs (AMD EPYC), summing to 12 min.", "BoltzTraP2, band interpolation and Boltzmann transport, 3 runs (32 atoms, 11 bands): from 3 s (95 irreducible k-points) to 4 s (48 irreducible k-points) on 4 vCPUs, summing to 11 s.", "Together these used 3.1 vCPU-hours."]}}